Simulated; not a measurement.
{"reaction": "RhCp + HBr → RhHCpBr", "what": "Oxidative addition in the gas: the metal inserts into the Br–H bond of HBr.", "abbreviations": {"Cp": "cyclopentadienyl, C5H5"}, "about": "One reaction of two uncharged molecules in the gas. The first is a precursor for atomic layer or chemical vapour deposition, a fragment of one or the product of its earlier exchanges, and the other a co-reactant, etchant, by-product or radical that it may meet. Such reactions run where doses overlap, and are only analogues of those on a surface. The reaction was listed by rule, so the same pair may react faster in another way, and its molecules may never have been made. Each is taken as a monomer, though some, such as BH3 and many of Al's, dimerise. Formulas show which atoms are joined, and no multiple bonds.", "method": {"program": "PySCF 2.15.1, in Gaussian basis sets with density fitting. Elements beyond Kr have scalar-relativistic core potentials, and lighter ones no relativity.", "search": "The learned potential OrbMol-v2 searched each molecule's shapes, conformers and spins. It sought the path from random guesses with the bonds half made, and by drawing the free molecules together, and followed each saddle down on both sides. Isomers of one complex are taken to interconvert freely.", "structures": "The lowest few forms of each molecule and the lowest path's saddles were relaxed in ωB97X-D3(BJ), in def2-TZVP with def2-SVP on C and H. So were that path's intermediates, and the reactants' complex and the deepest one where the potential binds them by over 34 kJ/mol, in one whole spin. That functional also gave the harmonic vibrations (by finite differences), the dipoles, the Mayer bond orders and the Hirshfeld charges, whose free atoms are spherical, spin-restricted Hartree–Fock ones.", "energies": "Single points on those structures in def2-TZVPD, with no counterpoise correction. ωB97M-V is the main method, and each molecule has the spin that is lowest in it. Open shells are unrestricted, and so is a singlet saddle, pair's complex or molecule with a partly filled d shell, where ωB97X-D3(BJ) finds that lower. Those states were tested for stability only in that functional, from which the others start. The d⁰ molecules of Cr, Ru and Os were tested too, unless a doubt says otherwise, but are taken as open shells only where all four functionals prefer that by 8 kJ/mol or more, since exact exchange favours it. Other singlet molecules are restricted and untested. r²SCAN has no exact exchange, and usually puts barriers too low. Spin–orbit coupling is left out, but for the levels of free O, OH and halogen atoms, which are from separate first-order PBE0 runs in our DFT code.", "CCSD(T)": "On restricted Hartree–Fock orbitals with a frozen core, in def2-TZVPP, plus MP2's change on going to def2-QZVPP. It isn't extrapolated to a complete basis. Transition metals' outer s and p shells, and the d shells of Ga to Br and In to I, are correlated in these valence bases with no counterpoise correction, which overbinds their saddles and complexes (by up to 26 kJ/mol, or 39%, in a few tests in MP2).", "thermal_terms": "Ideal gases at 1 bar, of rigid rotors with unscaled harmonic vibrations, each in one conformer. The entropy of modes under about 100 cm⁻¹ is damped by Grimme's formula. All the methods share these terms.", "rates": "Transition-state theory from the free reactants over each saddle, with Eckart's tunnelling. That is in series with their meeting, as hard spheres 5 Å across, and with the products' parting, by detailed balance with such a meeting (or for a single product, with its falling apart at kT/h). They're forward rates, in the limit of high pressure, with any complex in a steady state. An error of 10 kJ/mol changes one eightfold at 300 °C. The shared entropies' error can be tenfold too, and isn't in the spread."}, "known_errors": ["Against measurements on small molecules, ωB97M-V missed three of our five marks. Its reaction enthalpies are off by 7 kJ/mol on average (8%) in 27 cases with no transition metal, which passed, and by 20 (24%) in 14 with one, which missed. Its 16 rates of abstraction are off threefold on average, which passed. Its 12 other rates are off twentyfold, and their changes between like cases by 106%, which missed. The worst are its only two of transition metals: Ti(NMe2)4 with NH3 is ten million times too slow, for no known reason, and Fe(CO)4 with H2, which changes spin, 20,000 times too fast. Its 20 activation energies are off by 7 kJ/mol (42%), which missed. In that order CCSD(T), which lacks that Ti case, is off by 6%, 16%, elevenfold, eightfold and 21%. Four more cases have no calculated rate. Nearly all the rates are of silanes and germanes, and none is of Mo, W, Ru, Rh or Ir, nor of an exchange between centres, a silylation, an addition to an oxo or a transfer of O.", "In 47 random cases with a rate, most of them small, a separate search from other random starts gave one over ten times higher in 1 (2%), by 300,000 times, and over ten times lower in 2.", "DFT refines only the potential's lowest saddle for a stage, unless that fails. "], "molecules": {"RhCp": {"spin": "triplet", "other_spins_over_it_kJ_mol": {"singlet, as one determinant that mixes spins (⟨S²⟩ is 1.01 in ωB97M-V), so the pure spin's gap can be twice this": {"ωB97M-V": 27.8, "PW6B95-D3(BJ)": 25.3, "PBE0-D3(BJ)": 26.3, "r²SCAN-D4": 24.7}}, "charges_e": ["Rh +0.23"], "dipole_D": 1.63, "symmetry_number": 5}, "HBr": {"spin": "singlet", "reacting_bonds": ["Br–H 1.42 Å, order 0.99"], "charges_e": ["Br -0.10"], "dipole_D": 0.95, "symmetry_number": 1}, "RhHCpBr": {"spin": "singlet", "reacting_bonds": ["Rh–Br 2.37 Å, order 0.89", "Rh–H 1.55 Å, order 0.90"], "charges_e": ["Rh +0.29"], "dipole_D": 6.14, "symmetry_number": 1}}, "the_parted_bond_in_the_product": "Br–H 2.75 Å, order 0.03", "reaction_enthalpy_at_298_K_kJ_mol": {"ωB97M-V": -192.0, "PW6B95-D3(BJ)": -201.4, "PBE0-D3(BJ)": -209.0, "r²SCAN-D4": -249.9, "CCSD(T)": -232.2, "range": "57.9 kJ/mol, 27% of their mean size", "signs": "agree"}, "of_which_zero_point_kJ_mol": 11.2, "reaction_entropy_at_298_K_J_mol_K": -138.0, "ωB97M-V_reaction_free_energy_at_1_bar_kJ_mol": {"100 °C": -140.0, "200 °C": -125.5, "300 °C": -110.9, "400 °C": -96.3}, "paths": [{"whole_spin": "singlet", "tries": 80, "path": "The lowest found. A lower one may exist.", "stages": [{"no_barrier": "On the potential the free reactants can fall together into the product with no barrier. ωB97X-D3(BJ) single points at 26 places on that approach, from +49 to -214 kJ/mol over those molecules in their lowest spins, show none over 4 kJ/mol, though one between two of them wouldn't show, and that functional and basis tend to bind more than ωB97M-V does."}]}, {"whole_spin": "triplet", "tries": 248, "path": "The lowest that one search found. A lower one may exist.", "another_search": "Those tries were in two searches, and the other's path is 0.0 powers of ten slower at 300 °C in ωB97M-V.", "stages": [{"no_barrier": "On the potential the free reactants can fall together into the product with no barrier. ωB97X-D3(BJ) single points at 18 places on that approach, from +2 to -157 kJ/mol over those molecules in their lowest spins, show none over 4 kJ/mol, though one between two of them wouldn't show, and that functional and basis tend to bind more than ωB97M-V does."}], "lowest_complexes_found": [{"what": "the reactants' complex", "enthalpy_over_the_free_reactants_at_298_K_kJ_mol": {"ωB97M-V": -54.7, "PW6B95-D3(BJ)": -56.9, "PBE0-D3(BJ)": -63.7, "r²SCAN-D4": -76.7, "range": "22.0 kJ/mol, 35% of their mean size", "signs": "agree"}, "entropy_at_298_K_J_mol_K": -110.6, "parting": ["Br–H 1.43 Å, order 0.94"], "forming": ["Rh–Br 2.52 Å, order 0.43", "Rh–H 3.24 Å, order 0.00"], "charge_on_the_first_reactants_atoms_e": -0.16, "spin_on_them": 1.93}]}], "rates": {"whole_spin": "singlet", "no_saddle": "The methods enter only by the reaction's free energy, so their agreement says nothing of the rate's error.", "°C": [100, 200, 300, 400], "log10_rate_constant_cm3_per_molecule_and_s": {"hard spheres": [-9.5, -9.5, -9.4, -9.4]}, "ωB97M-V_log10_chance_per_collision": [0.0, 0.0, 0.0, 0.0], "ωB97M-V_limited_at_300_°C_by": "the reactants' meeting, so this is only a ceiling, and the need to line up can make the real rate far lower"}, "doubts": ["A single product has to lose its energy in collisions, so at a reactor's low pressure the rate can be far lower, or the product may fall apart in another way.", "Some of these results are doubtful; see the notes after them."], "notes_on_the_results": {"doubts": ["The rate is the singlet path's, which the reactants in their lowest spins can reach only by a change of spin. That crossing wasn't calculated, and can make it far slower."]}, "run_times": ["search over shapes, conformers and spins, with the learned potential OrbMol-v2, 3 runs (2 to 13 atoms): 14 to 56 s each on 4 vCPUs (AMD EPYC).", "ωB97X-D3(BJ) relaxations and vibrations, and single points in four functionals, in PySCF, 2 runs (11 to 13 atoms): 617 to 1,083 s each on 8 vCPUs (AMD EPYC, Intel Xeon).", "ωB97X-D3(BJ) relaxations and vibrations, and single points in four functionals, in PySCF (2 atoms): 10 s on 4 vCPUs (AMD EPYC).", "search for a reaction's path, with the learned potential OrbMol-v2, 3 runs (13 atoms): 180 to 593 s each on 16 vCPUs (AMD EPYC, Intel Xeon).", "ωB97X-D3(BJ) single points along a path, in PySCF, 2 runs (13 atoms): 776 to 1,236 s each on 8 vCPUs (AMD EPYC).", "ωB97X-D3(BJ) saddle search and vibrations, and single points in four functionals, in PySCF (13 atoms): 3,264 s on 8 vCPUs (Intel Xeon).", "ωB97X-D3(BJ) relaxation of a complex, its vibrations, and single points in four functionals, in PySCF, 2 runs (13 atoms): 1,106 to 1,683 s each on 8 vCPUs (AMD EPYC).", "CCSD(T) in a triple-zeta basis, and MP2 in that and a quadruple-zeta one, in PySCF (13 atoms): 11,611 s on 32 vCPUs (AMD EPYC).", "CCSD(T) in a triple-zeta basis, and MP2 in that and a quadruple-zeta one, in PySCF, 2 runs (11 to 13 atoms): 2,550 to 3,381 s each on 16 vCPUs (AMD EPYC).", "CCSD(T) in a triple-zeta basis, and MP2 in that and a quadruple-zeta one, in PySCF (2 atoms): 6 s on 4 vCPUs (AMD EPYC)."]}